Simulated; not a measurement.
{"property": "local vibrational modes of a defect", "host": "β-Si₃N₄", "formula": "Si3N4", "defect": "C on a site of N paired with O on a site of N", "symbol": "C_N–O_N", "charge": "0", "space_group_of_the_host": "P6_3/m", "series": ["Local modes of C on a site of N paired with another defect, in β-Si₃N₄", "Local modes of C_N–O_N in β-Si₃N₄, by charge", "Local modes of C_N–O_N(0) across hosts"], "method": "Every value is calculated by DFT, and not measured, in the plane-wave PAW program VASP 6.6.1, and is in the meta-GGA r²SCAN unless it's under another method's name. The cell has 84 sites, on the lattice of r²SCAN in our DFT code, with one mean-value k-point, a cutoff of 500 eV and the PAW files C_GW_new, N_GW_new, O_GW_new and Si. Each run began with a rough one in PBEsol. The form and spin that it starts from were the lowest at this charge in HSE06, in a search of many sites, shapes and spins in our DFT code, on an earlier build, in which this charge is stable for some Fermi levels. That leaves out states whose carrier spreads into the host's bands. Such a search misses a lower form in about 4% of cases. r²SCAN relaxed that start, and moved each light atom (C#1 and O#2) by ±0.02 Å along three axes. The other force constants began as the perfect supercell's in r²SCAN, with guessed springs for new bonds. Those that a local mode needs were then calculated, by further moves along it, until at least 95% of it lay along calculated moves. That analysis is by our own code. To compare methods, the screened hybrid HSE06 and the GGAs PBEsol and RPBE were each set to relax the defect in that cell, and to move it there along the highest of those modes, up to three (only the highest of a degenerate set), allowing for a small change in their shape. All keep that one lattice. Each method's own would change its values. There is no dispersion term, spin–orbit coupling, temperature or zero-point expansion of the lattice.", "lab_check": "For modes of heavier atoms, r²SCAN passed a check against 45 measured lines in semiconductors, with none in an oxide. It found no mode for one. Its harmonic values of the rest were 2.0% off on average and 9% at worst, and its changes between defects in one host were 8% off, with the right sign in 269 of the 270 that were over 3%. HSE06 was about 2% off, and PBEsol and RPBE 3 to 4% too low. Over both H and heavier atoms, 45 isotope shifts were 4.6% off. Most of the measured lines were read in abstracts, reviews and tables, and no mode in a gap of the host's bands was among them.", "known_error": "In 95 defects in oxides, nitrides and other crystals with wide gaps, a cell of about twice this size changed local modes by 0.5% on average and 2.6% at most, but for one that relaxed otherwise. A 2×2×2 k-mesh changed those of about 120 defects by 0.2% on average and 3% at most. Harder PAW files at 950 eV changed 115 defects' modes by 0.5% on average and 7% at most. Moving every atom changed three defects' by at most 0.2%. A mode near a band's edge can count as local in one cell and not in another, and one can be missed if it's weakly localised, above all in a gap, or if it lies mostly on a displaced neighbour. Under 1,000 cm⁻¹ HSE06's values, which come from its forces, are now and then rough. ", "definitions": "A local mode here lies outside the perfect crystal's phonon bands (over 1% above their top, or in a gap and 2.5% clear of them), and has at least 30% of its kinetic energy on the light atoms and their neighbours. The defect's other atoms may have modes of their own, which are given apart, and only where they were calculated and lie over 2% above the bands. The point group is that of the atoms within about 3 Å of the defect, to 0.05 Å. Modes that it makes degenerate are given as one, at their mean, since the cell's shape and its k-points can split them, and can lower the point group too. Wavenumbers are harmonic unless they're called anharmonic, and are for each element's commonest isotope. Whether a mode shows in infrared absorption or Raman scattering isn't calculated. A light atom's force constants and own wavenumbers are with every other atom held, along its three principal axes, and aren't lines of a spectrum. Its quartiles are those of the wavenumbers among which its kinetic energy along that axis is shared once all atoms move. Inside the host's bands these are rough, since they rest mostly on the perfect crystal's force constants, and are no sharp lines. A small v is a vacancy.", "structure_in_r²SCAN": {"shape": "One C lies on a 3-fold site of N, with 3 Si at 1.71 to 1.75 Å. One O lies on a 3-fold site of N, with 3 Si at 1.75 to 1.87 Å. Those two atoms are 2.78 Å apart.", "point_group": "Cs", "atoms_Å": {"C#1": "0.000 0.000 0.000", "O#2": "-1.352 -2.434 -0.004", "Si#3": "0.351 -1.672 -0.002", "Si#4": "-1.556 -4.169 -0.003", "Si#5": "0.037 0.975 -1.456", "Si#6": "0.041 0.974 1.458", "Si#7": "-2.717 -1.292 -0.002"}, "largest_force_left_eV/Å": 0.007}, "electrons_in_r²SCAN": {"net_spin_μB": 0, "least_gap_within_one_spin_at_the_k_point_eV": 4.54, "energies_of_other_net_spins_above_it_unrelaxed_eV": {"2 μB": 4.71}}, "top_of_the_host's_phonon_bands_in_r²SCAN": "1121 cm⁻¹, from the force constants of a perfect cell of 168 sites. Those lack the long-range field of the longest longitudinal optical waves, which may lie higher, or in a gap. Without that field a gap among the optical bands can also close, and a mode in it then isn't listed.", "local_modes": [{"r²SCAN_wavenumber_cm⁻¹": 1197, "degeneracy": 1, "lies": "7% above the host's phonon bands", "motion": "It mainly stretches Si#3–C#1.", "shares_of_its_kinetic_energy": {"C#1": 0.76, "Si#3": 0.12, "Si#5": 0.02}, "moves_for_a_longest_of_1": {"C#1": "-0.12 0.99 -0.01", "Si#3": "0.07 -0.25 0.00", "Si#5": "0.00 -0.08 0.07", "Si#6": "0.00 -0.08 -0.06"}, "changes_of_bonds_with_those_moves": {"C#1–Si#3": 1.25, "C#1–Si#5": -0.66, "C#1–Si#6": -0.64}, "direction_of_C#1's_move": "89° from the c axis", "isotopes_in_r²SCAN": [{"change": "¹³C in place of ¹²C at C#1", "wavenumber_cm⁻¹": 1162, "shift_cm⁻¹": -34.5}, {"change": "³⁰Si in place of ²⁸Si at Si#3", "wavenumber_cm⁻¹": 1192, "shift_cm⁻¹": -4.6}], "by_method_cm⁻¹": {"r²SCAN": 1197, "HSE06": 1196, "PBEsol": 1172, "RPBE": 1187}, "methods'_range_as_%_of_their_mean": 2.1}], "light_atoms_in_r²SCAN": [{"atom": "C#1", "neighbours_Å": {"Si#3": 1.708, "Si#5": 1.753, "Si#6": 1.754}, "principal_axes": [{"axis": "-0.12 0.99 -0.01", "force_constant_eV/Å²": 52.2, "own_wavenumber_cm⁻¹": 1088, "quartiles_cm⁻¹": [1200, 1200, 1200]}, {"axis": "0.00 -0.01 -1.00", "force_constant_eV/Å²": 40.0, "own_wavenumber_cm⁻¹": 952, "quartiles_cm⁻¹": [950, 1050, 1070]}, {"axis": "0.99 0.12 0.00", "force_constant_eV/Å²": 7.08, "own_wavenumber_cm⁻¹": 400, "quartiles_cm⁻¹": [300, 350, 450]}]}, {"atom": "O#2", "neighbours_Å": {"Si#4": 1.747, "Si#7": 1.78, "Si#3": 1.866}, "principal_axes": [{"axis": "0.12 -0.99 0.00", "force_constant_eV/Å²": 26.0, "own_wavenumber_cm⁻¹": 664, "quartiles_cm⁻¹": [620, 690, 740]}, {"axis": "-0.99 -0.12 0.00", "force_constant_eV/Å²": 18.6, "own_wavenumber_cm⁻¹": 562, "quartiles_cm⁻¹": [510, 560, 610]}, {"axis": "0.00 0.00 1.00", "force_constant_eV/Å²": 9.67, "own_wavenumber_cm⁻¹": 406, "quartiles_cm⁻¹": [350, 380, 440]}]}], "bonds_by_method_Å": {"mean from C#1 to Si#3, Si#5 and Si#6": {"r²SCAN": 1.738, "HSE06": 1.741, "PBEsol": 1.745, "RPBE": 1.741}, "mean from O#2 to Si#4 and Si#7": {"r²SCAN": 1.763, "HSE06": 1.761, "PBEsol": 1.763, "RPBE": 1.766}}, "host_crystal": {"primitive_cell_Å": ["0.0000 0.0000 -2.9061", "3.8027 -6.5865 0.0000", "-7.6055 0.0000 0.0000"], "supercell_matrices": {"84 sites": [[2, 1, 0], [2, -1, -1], [-2, 0, -1]]}}, "run_times": ["r²SCAN relaxation, force constants and local modes, in VASP, in the small cell (84 atoms): 975 s on 16 vCPUs (AMD EPYC).", "HSE06 relaxation and displacements, in VASP, in the small cell (84 atoms): 764 s on 16 vCPUs (AMD EPYC).", "PBEsol relaxation and displacements, in VASP, in the small cell (84 atoms): 268 s on 16 vCPUs (AMD EPYC).", "RPBE relaxation and displacements, in VASP, in the small cell (84 atoms): 257 s on 16 vCPUs (AMD EPYC).", "r²SCAN single point at another spin, in VASP, in the small cell (84 atoms): 132 s on 16 vCPUs (AMD EPYC)."]}